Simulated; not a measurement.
{"series": "Single impacts of Ar at 35 eV on bare faces of the class: oxide, along the normal, aimed at a point 0.1 Å from the middle of the widest gap between the top atoms", "what_changes": "the material or face, and with it the cell", "about": "These values are gathered from the members' own records, and the series may have further members that aren't given here. A pair of members is compared in the methods that have both. The methods disagree on it if two put it in opposite orders, each by more than any stated margin, and it's otherwise too close to tell if one is within that margin. Signs are counted likewise. A percentage is null where the mean size is within the margin. Agreement between methods doesn't show that they're right.", "quantities": [{"quantity": "the share of its energy that the projectile takes away, in %", "methods_and_checks": ["Each value is from one trajectory of a neutral atom into a slab at rest, by Born–Oppenheimer dynamics in VASP in the functional that is named. It hasn't been checked against measurements. The periodic cells are small, which can change what leaves and the damage. Such cells were tested against much larger ones with Ar, on a learned potential. Where either cell lost an atom off its top, both lost as many in about 70%. The counts of broken bonds differed by 28% of their mean. Bonds are judged by distance."], "members": [{"member": "bare MgO(100)", "note": "In r²SCAN: The Ar is reflected, and keeps 7.28 eV (20.8% of its energy). Nothing else leaves within 361 fs. No bond is left broken or new. Its own record lists a doubt.", "r²SCAN": 20.8}, {"member": "bare amorphous Al₂O₃", "note": "In r²SCAN: The Ar is reflected, and keeps 2.91 eV (8.3% of its energy). Nothing else leaves within 299 fs. Once relaxed, atoms of the slab that have moved by over 1 Å: 2 Al and 3 O (the deepest began 3.9 Å beneath the host's top), of which 2 took a like atom's place. The furthest move is 2.45 Å. Bonds between its remaining atoms that are broken: 6 Al–O. New ones: 12 Al–O (1.83 to 2.20 Å).", "r²SCAN": 8.3}, {"member": "bare amorphous InGaZnO₄", "note": "In r²SCAN: The Ar is reflected, and keeps 1.57 eV (4.5% of its energy). Nothing else leaves within 432 fs. Once relaxed, atoms of the slab that have moved by over 1 Å: 2 In, 3 Zn and 3 O (the deepest began 5.5 Å beneath the host's top). The furthest move is 2.58 Å. Bonds between its remaining atoms that are broken: 5 In–O, 4 Zn–O and 1 Ga–O. New ones: 8 In–O, 4 Zn–O and 1 Ga–O (1.86 to 2.53 Å).", "r²SCAN": 4.5, "PBEsol": 4.8}, {"member": "bare monoclinic HfO₂(-111)", "note": "In r²SCAN: The Ar is reflected, and keeps 4.29 eV (12.3% of its energy). Nothing else leaves within 222 fs. Once relaxed, atoms of the slab that have moved by over 1 Å: 3 O (the deepest began 3.1 Å beneath the host's top), of which 2 took a like atom's place. The furthest move is 2.54 Å. Bonds between its remaining atoms that are broken: 5 Hf–O. New ones: 6 Hf–O (2.04 to 2.90 Å).", "r²SCAN": 12.3}]}, {"quantity": "the projectile's greatest depth beneath the host's highest atom, in Å", "methods_and_checks": ["Each value is from one trajectory of a neutral atom into a slab at rest, by Born–Oppenheimer dynamics in VASP in the functional that is named. It hasn't been checked against measurements."], "members": [{"member": "bare MgO(100)", "note": "Its own record lists a doubt.", "r²SCAN": 0.73}, {"member": "bare amorphous Al₂O₃", "r²SCAN": 2.44}, {"member": "bare amorphous InGaZnO₄", "r²SCAN": 3.82, "PBEsol": 3.87}, {"member": "bare monoclinic HfO₂(-111)", "r²SCAN": 1.3}]}, {"quantity": "the greatest kinetic energy of any of the slab's atoms, in eV", "methods_and_checks": ["Each value is from one trajectory of a neutral atom into a slab at rest, by Born–Oppenheimer dynamics in VASP in the functional that is named. It hasn't been checked against measurements."], "members": [{"member": "bare MgO(100)", "note": "Its own record lists a doubt.", "r²SCAN": 4.6}, {"member": "bare amorphous Al₂O₃", "r²SCAN": 11.99}, {"member": "bare amorphous InGaZnO₄", "r²SCAN": 7.54, "PBEsol": 6.68}, {"member": "bare monoclinic HfO₂(-111)", "r²SCAN": 6.39}]}, {"quantity": "the potential energy at the step with the greatest force on the projectile, in eV", "methods_and_checks": ["Single points in VASP on structures from one r²SCAN trajectory for each member, counted from the slab at rest and the projectile far away. All the methods share those structures, and what an impact leaves is partly chance, so their agreement doesn't make a jump between members a trend. No such energy has been checked against a measurement."], "members": [{"member": "bare MgO(100)", "note": "Its own record lists a doubt.", "r²SCAN": 14.91, "r²SCAN+rVV10": 14.73, "PBEsol": 14.11, "RPBE": 15.64}, {"member": "bare amorphous Al₂O₃", "r²SCAN": 10.85, "r²SCAN+rVV10": 10.68, "PBEsol": 10.27, "RPBE": 11.35}, {"member": "bare amorphous InGaZnO₄", "r²SCAN": 19.12, "r²SCAN+rVV10": 18.71, "PBEsol": 17.89, "RPBE": 19.92}, {"member": "bare monoclinic HfO₂(-111)", "r²SCAN": 17.42, "r²SCAN+rVV10": 17.16, "PBEsol": 16.31, "RPBE": 18.34}], "agreement": {"margin": 0.2, "all methods": {"on_each_member's_sign": {"agree": 4, "disagree": 0}, "on_each_pair's_order": {"agree": 6, "disagree": 0}}, "r²SCAN+rVV10 against r²SCAN": {"on_each_member's_sign": {"agree": 4, "disagree": 0}, "on_each_pair's_order": {"agree": 6, "disagree": 0}, "mean_difference": -0.255, "mean_absolute_difference_as_percent_of_the_mean_size": 1.6, "mean_absolute_difference_in_changes_between_members_as_percent_of_their_mean_size": 2.9}, "PBEsol against r²SCAN": {"on_each_member's_sign": {"agree": 4, "disagree": 0}, "on_each_pair's_order": {"agree": 6, "disagree": 0}, "mean_difference": -0.93, "mean_absolute_difference_as_percent_of_the_mean_size": 6.0, "mean_absolute_difference_in_changes_between_members_as_percent_of_their_mean_size": 8.3}, "RPBE against r²SCAN": {"on_each_member's_sign": {"agree": 4, "disagree": 0}, "on_each_pair's_order": {"agree": 6, "disagree": 0}, "mean_difference": 0.737, "mean_absolute_difference_as_percent_of_the_mean_size": 4.7, "mean_absolute_difference_in_changes_between_members_as_percent_of_their_mean_size": 4.9}}}, {"quantity": "the lasting energy of the relaxed slab and of all that left it, in eV", "methods_and_checks": ["Single points in VASP on structures from one r²SCAN trajectory for each member, counted from the slab at rest and the projectile far away. All the methods share those structures, and what an impact leaves is partly chance, so their agreement doesn't make a jump between members a trend. No such energy has been checked against a measurement. The periodic cells are small, which can change what leaves and the damage. Such cells were tested against much larger ones with Ar, on a learned potential. Where either cell lost an atom off its top, both lost as many in about 70%. The counts of broken bonds differed by 28% of their mean. Bonds are judged by distance."], "members": [{"member": "bare MgO(100)", "note": "No bond is left broken or new. Its own record lists a doubt."}, {"member": "bare amorphous Al₂O₃", "r²SCAN": 2.17, "r²SCAN+rVV10": 2.04, "PBEsol": 1.75, "RPBE": 2.6}, {"member": "bare amorphous InGaZnO₄", "r²SCAN": 3.16, "r²SCAN+rVV10": 3.21, "PBEsol": 2.85, "RPBE": 2.57}, {"member": "bare monoclinic HfO₂(-111)", "r²SCAN": 2.73, "r²SCAN+rVV10": 2.65, "PBEsol": 2.49, "RPBE": 2.85}], "agreement": {"margin": 0.3, "all methods": {"on_each_member's_sign": {"agree": 3, "disagree": 0}, "on_each_pair's_order": {"agree": 0, "disagree": 0, "too_close_to_tell": 3}}, "r²SCAN+rVV10 against r²SCAN": {"on_each_member's_sign": {"agree": 3, "disagree": 0}, "on_each_pair's_order": {"agree": 3, "disagree": 0}, "mean_difference": -0.0533, "mean_absolute_difference_as_percent_of_the_mean_size": 3.2, "mean_absolute_difference_in_changes_between_members_as_percent_of_their_mean_size": 18.2}, "PBEsol against r²SCAN": {"on_each_member's_sign": {"agree": 3, "disagree": 0}, "on_each_pair's_order": {"agree": 3, "disagree": 0}, "mean_difference": -0.323, "mean_absolute_difference_as_percent_of_the_mean_size": 12.0, "mean_absolute_difference_in_changes_between_members_as_percent_of_their_mean_size": 18.2}, "RPBE against r²SCAN": {"on_each_member's_sign": {"agree": 3, "disagree": 0}, "on_each_pair's_order": {"agree": 0, "disagree": 0, "too_close_to_tell": 3}, "mean_difference": -0.0133, "mean_absolute_difference_as_percent_of_the_mean_size": 14.1, "mean_absolute_difference_in_changes_between_members_as_percent_of_their_mean_size": 103.0}}}]}